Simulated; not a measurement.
{"property": "how strain changes a point defect's energies", "host": "polar orthorhombic HfO2", "formula": "HfO2", "defect": "F on a site of O paired with Zr on a site of Hf", "symbol": "F_O–Zr_Hf", "method": "Plane-wave PAW DFT, in a supercell of 144 sites with one k-point away from Γ, Gaussian smearing of 0.01 eV and no symmetry, at 0 K and without vibrations, dispersion or spin–orbit coupling. Each charge starts from its own lowest site, structure and spin, which a search of many sites, rebonded shapes and random moves had found in r²SCAN and HSE06, without strain and with an older build. HSE06 relaxed the atoms to 0.005 eV/Å without strain, and to 0.01 at each strain of the series. DD-r²SCAN and r²SCAN each moved the atoms again, without strain. Each method has its own lattice and elastic constants, and its cutoff's middle is 510 eV in HSE06, 570 eV in DD-r²SCAN and 570 eV in r²SCAN. DD-r²SCAN is a dielectric-dependent global hybrid on r²SCAN, whose 21.2% of exact exchange is the inverse of r²SCAN's optical permittivity. Each relaxed cell was searched for lower electronic states, with an open shell's net spin held. A strained one starts from the unstrained structure and magnetic order, so another form may come lower under strain. Dipoles come from the stress less the perfect supercell's, averaged over the defect's own symmetry. Charged formation energies have Kumagai and Oba's correction, with r²SCAN's static permittivity and its slope in the strain. Their dipoles take the band edge's own slope, in place of the program's estimated offset.", "known_error": "Against measurements, and as a share of their mean size, HSE06 missed the volumes of 12 dopants in Si, Ge, GaAs and diamond by 20% on average, the pressure shifts of 16 levels in Si, Ge, GaAs and InP by 19%, and the traceless dipoles of 6 defects in Si and diamond by 26%, with every clear sign right. Most of those levels' shifts are largely the band's own. No other host was checked, and so no oxide or nitride.", "definitions": "Strain and stress are positive in tension. The conventional cell's a lies along x and its b in the plane of x and y, and tensors are listed as xx, yy, zz, yz, xz and xy. The elastic dipole is minus the formation energy's slope in the strain, with the atoms' chemical potentials fixed. The relaxation volume is that energy's slope in the pressure, where 1 Å³ is 6.24 meV/GPa. It's the crystal's change of volume at a fixed number of sites. An atom's listed neighbours are only its nearest, and may leave out bonds that are over about a tenth longer. A charged defect's values depend on where its electrons go, and have the Fermi level tied to the valence band's top unless they name the conduction band. Where a strain splits either edge, dipoles and slopes take its mean, while the series takes the highest valence state and the lowest conduction one. Under biaxial strain the crystal is a film on the named plane with a free face, and under uniaxial stress a bar along the named direction with free sides, both by linear elasticity. The values hold only for the printed form and its copies under the host's symmetry. Any form on an unlike site or along an unlike bond wasn't strained, though it can lie close in energy and have slopes of the other sign.", "notes": ["By the search it can also take the charge -3, at which it wasn't strained.", "All the methods share a supercell and k-point that needn't have the host's symmetry. Where an unpaired electron has nearly equal orbitals to choose from, that can pick one or turn the dipole."], "host_crystal": {"space_group": "Pca2_1", "a_b_c_Å": {"HSE06": [5.245, 5.034, 5.061], "DD-r²SCAN": [5.226, 5.017, 5.043], "r²SCAN": [5.246, 5.03, 5.059]}, "volume_per_atom_Å3": {"HSE06": 11.14, "DD-r²SCAN": 11.02, "r²SCAN": 11.12}, "bulk_modulus_GPa": {"HSE06": 222, "DD-r²SCAN": 235, "r²SCAN": 223}, "elastic_constants_in_HSE06_GPa": {"C11": 384, "C12": 146, "C13": 108, "C22": 425, "C23": 134, "C33": 416, "C44": 100, "C55": 93, "C66": 137}, "band_gap_eV": {"HSE06": 6.09, "DD-r²SCAN": 6.9, "r²SCAN": 4.94}, "gap_under_pressure_meV_per_GPa": {"HSE06": 8.8, "DD-r²SCAN": 11.3, "r²SCAN": 11.1}, "dipole_to_add_per_unit_charge_for_the_conduction_band_in_HSE06_eV": [-0.1, 2.9, 3.4, 0.0, 0.0, 0.0]}, "states": [{"charge": 1, "net_spin_μB": 0, "structure_in_HSE06": {"point_group_within_0.1_Å": "1", "in_words": "One F has 1 Zr at 2.15 Å, 2 Hf at 2.27 to 2.29 Å and 1 O at 2.47 Å, and lies on a site of O, which in the perfect crystal has 3 neighbours at a mean 2.10 Å. One Zr has 6 O at 2.09 to 2.23 Å and 1 F at 2.15 Å, and lies 0.15 Å from a site of Hf, which in the perfect crystal has 7 neighbours at a mean 2.15 Å.", "nearest_atoms_Å": ["F -0.45 0.90 -0.37", "Zr 0.46 -0.90 0.39", "O -0.98 -1.78 1.62", "O 1.47 -2.18 -0.92", "O 1.64 -2.15 1.61", "O 2.10 0.22 -0.38", "O 0.94 0.22 2.13", "O -1.15 -1.72 -0.92", "Hf -2.33 1.97 0.38", "Hf 0.08 1.99 -2.29", "O -1.20 3.19 -0.94"]}, "Bader_charges_and_volumes_in_HSE06": "F -0.83 e and 11.1 Å³; Zr +2.76 e and 9.6 Å³; the perfect host's Hf +2.78 e and 9.7 Å³; the perfect host's O -1.39 e and 11.9 Å³", "elastic_dipole_eV": {"HSE06": [2.8, 0.0, 1.3, -1.7, -1.0, -2.3], "DD-r²SCAN": [2.7, -0.2, 1.2, -1.7, -0.9, -2.2], "r²SCAN": [2.9, 0.2, 1.4, -1.7, -0.9, -2.1]}, "relaxation_volume_Å3": {"HSE06": 1.1, "DD-r²SCAN": 0.9, "r²SCAN": 1.1}, "relaxation_volume_with_the_Fermi_level_at_the_conduction_band_Å3": {"HSE06": 2.5, "DD-r²SCAN": 2.7, "r²SCAN": 2.9}, "slopes_of_the_formation_energy": {"meV_per_%_of_biaxial_strain": {"(0 0 1)": {"HSE06": -20, "DD-r²SCAN": -17, "r²SCAN": -23}}, "meV_per_%_of_strain_under_uniaxial_stress": {"[1 0 0]": {"HSE06": -26, "DD-r²SCAN": -25, "r²SCAN": -26}}}}, {"charge": 0, "net_spin_μB": 1, "structure_in_HSE06": {"point_group_within_0.04_Å": "1", "in_words": "One F has 1 Zr at 2.20 Å, 2 Hf at 2.24 to 2.26 Å and 1 O at 2.46 Å, and lies on a site of O, which in the perfect crystal has 3 neighbours at a mean 2.10 Å. One Zr has 5 O at 2.10 to 2.20 Å, 1 F at 2.20 Å and 1 O at 2.38 Å, and lies 0.20 Å from a site of Hf, which in the perfect crystal has 7 neighbours at a mean 2.15 Å. The largest moments, in μB, are 0.54 on Zr.", "nearest_atoms_Å": ["F -0.49 0.90 -0.41", "Zr 0.50 -0.89 0.42", "O 0.92 0.20 2.17", "O 1.48 -2.21 -0.96", "O -1.06 -1.81 1.62", "O 1.57 -2.32 1.69", "O 2.08 0.31 -0.53", "Hf 0.06 1.95 -2.31", "Hf -2.35 1.94 0.35", "O -1.20 -1.79 -0.97", "O -1.24 3.17 -0.96"]}, "Bader_charges_and_volumes_in_HSE06": "F -0.83 e and 11.1 Å³; Zr +2.37 e and 11.3 Å³", "elastic_dipole_eV": {"HSE06": [2.4, 5.7, 6.5, -2.9, -1.2, -0.9], "DD-r²SCAN": [3.0, 6.4, 7.3, -3.1, -1.1, -0.9], "r²SCAN": [2.7, 5.9, 6.7, -3.1, -1.3, -0.9]}, "relaxation_volume_Å3": {"HSE06": 3.5, "DD-r²SCAN": 3.8, "r²SCAN": 3.6}, "slopes_of_the_formation_energy": {"meV_per_%_of_biaxial_strain": {"(0 0 1)": {"HSE06": -43, "DD-r²SCAN": -50, "r²SCAN": -45}}, "meV_per_%_of_strain_under_uniaxial_stress": {"[1 0 0]": {"HSE06": 3, "DD-r²SCAN": 3, "r²SCAN": 3}}}}], "levels": [{"transition": "(+1/0)", "above_the_valence_band_eV": {"HSE06": 5.31, "DD-r²SCAN": 5.77, "r²SCAN": 4.49}, "growth_of_its_distance_from_the_valence_band_meV_per_GPa": {"HSE06": 15, "DD-r²SCAN": 18, "r²SCAN": 15}, "growth_of_its_distance_from_the_conduction_band_meV_per_GPa": {"HSE06": -6, "DD-r²SCAN": -7, "r²SCAN": -4}}], "agreement_of_the_methods": "Each of the defect's volumes and slopes has 3 methods. Of the 8 that aren't close to zero, they agree on every sign, and their range is a median 16% of the largest size. They agree on the order of the charges' volumes.", "series_in_HSE06": {"hydrostatic_pressure": {"volume_change_%": [-1.5, 0.0, 1.5], "pressure_GPa": [3.48, 0.0, -3.15], "band_gap_eV": [6.121, 6.085, 6.062], "charge_+1": {"change_in_formation_energy_meV": [17, 0, -24], "the_same_at_the_conduction_band_meV": [53, 0, -47], "mean_distance_from_F_to_its_1_nearest_Zr_Å": [2.144, 2.153, 2.161], "mean_distance_from_Zr_to_its_6_nearest_O_Å": [2.121, 2.131, 2.141]}, "charge_0": {"change_in_formation_energy_meV": [73, 0, -70], "mean_distance_from_F_to_its_1_nearest_Zr_Å": [2.192, 2.203, 2.214], "mean_distance_from_Zr_to_its_5_nearest_O_Å": [2.152, 2.16, 2.169]}, "(+1/0)_above_the_valence_band_eV": [5.368, 5.312, 5.265]}, "biaxial_strain_on_(0 0 1)": {"strain_%": [-2.0, -1.0, 0.0, 1.0, 2.0], "stress_GPa": [-10.51, -5.04, 0.0, 4.52, 8.34], "volume_change_per_unit_strain": 1.42, "band_gap_eV": [6.093, 6.098, 6.085, 6.081, 6.102], "rise_of_the_valence_top_beyond_its_mean_slope_meV": [17, -2, 0, -3, -18], "charge_+1": {"change_in_formation_energy_meV": [52, 16, 0, -22, -53], "the_same_at_the_conduction_band_meV": [60, 28, 0, -26, -37], "mean_distance_from_F_to_its_1_nearest_Zr_Å": [2.126, 2.14, 2.153, 2.165, 2.175], "mean_distance_from_Zr_to_its_6_nearest_O_Å": [2.114, 2.122, 2.131, 2.14, 2.15]}, "charge_0": {"change_in_formation_energy_meV": [76, 41, 0, -44, -86], "mean_distance_from_F_to_its_1_nearest_Zr_Å": [2.173, 2.188, 2.203, 2.218, 2.232], "mean_distance_from_Zr_to_its_5_nearest_O_Å": [2.146, 2.154, 2.16, 2.167, 2.171]}, "(+1/0)_above_the_valence_band_eV": [5.336, 5.337, 5.312, 5.289, 5.279]}, "uniaxial_stress_along_[1 0 0]": {"strain_%": [-1.0, 0.0, 1.0], "stress_GPa": [-3.36, 0.0, 3.11], "volume_change_per_unit_strain": 0.54, "band_gap_eV": [6.071, 6.085, 6.102], "charge_+1": {"change_in_formation_energy_meV": [26, 0, -26], "the_same_at_the_conduction_band_meV": [11, 0, -10], "mean_distance_from_F_to_its_1_nearest_Zr_Å": [2.156, 2.153, 2.15], "mean_distance_from_Zr_to_its_6_nearest_O_Å": [2.126, 2.131, 2.136]}, "charge_0": {"change_in_formation_energy_meV": [-4, 0, 3], "mean_distance_from_F_to_its_1_nearest_Zr_Å": [2.203, 2.203, 2.202], "mean_distance_from_Zr_to_its_5_nearest_O_Å": [2.158, 2.16, 2.163]}, "(+1/0)_above_the_valence_band_eV": [5.283, 5.312, 5.342]}}, "run_times": ["HSE06 relaxation and search for lower states of the perfect supercell, in the DFT code (144 atoms): 43 s on one H200.", "HSE06 relaxation and search for lower states, in the DFT code, 2 runs (144 atoms): 40 to 74 s each on one H100.", "HSE06 relaxations and searches for lower states under strain of the perfect supercell, in the DFT code, 3 runs (144 atoms): 71 to 142 s each on one H200.", "HSE06 relaxations and searches for lower states under strain, in the DFT code, 2 runs (144 atoms): 267 to 347 s each on one H100.", "DD-r²SCAN relaxation and search for lower states of the perfect supercell, in the DFT code (144 atoms): 57 s on one H100.", "DD-r²SCAN relaxation and search for lower states, in the DFT code, 2 runs (144 atoms): 56 to 98 s each on one H100.", "r²SCAN relaxation and search for lower states of the perfect supercell, in the DFT code (144 atoms): 171 s on 16 vCPUs (AMD EPYC).", "r²SCAN relaxation and search for lower states, in the DFT code, 2 runs (144 atoms): 202 to 957 s each on 16 vCPUs (AMD EPYC, Intel Xeon)."]}